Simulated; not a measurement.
{"material": "amorphous Al₅₉Ta₂₇Si₁₄ oxide", "family": "silicate, aluminate and oxynitride glasses", "design": {"Al": 59, "Mg": 0, "Sr": 0, "La": 0, "Y": 0, "Sc": 0, "Ta": 27, "Ti": 0, "nitrogen": 0}, "nominal_atomic_percent": {"Al": 20.77, "Ta": 9.51, "Si": 4.93, "O": 64.79}, "method": "One small cell of this glass, which a learned potential quenched from the melt. r²SCAN in the DFT code relaxed the atoms without spin, in a cell whose volume the potential had set, and HSE06 was run on the result. A gap lies between a cell's highest filled and lowest empty levels at Γ, so tail and defect states count. The formation energy is from the elements' crystals and O₂ and N₂ molecules, with no correction. The quench is many orders of magnitude faster than any real melt's, and the glass has no hydrogen or pores, so a deposited film may be denser or lighter. This composition may crystallise or unmix when it is really melted.", "check_against_measurements": "None of these values has been checked against measurements.", "atoms_in_the_cell": {"Al": 17, "O": 51, "Si": 4, "Ta": 7}, "shows_crystalline_order": false, "formation_energy_ev_per_atom": -3.039, "r2scan_gap_ev": 3.752, "hse06_gap_ev": 4.957, "relaxation": {"converged": true, "steps": 6, "energy_change_ev": -0.182, "largest_force_left_ev_per_angstrom": 0.041}, "structure_from_the_learned_potential": {"cubic_cell_side_angstrom": 10.131, "positions_angstrom": {"Al": [[1.041, 9.46, 1.537], [1.102, 6.459, 7.683], [8.13, 5.3, 2.599], [8.301, 8.264, 3.827], [4.49, 9.002, 7.247], [6.333, 1.971, 0.711], [3.369, 6.379, 5.29], [3.672, 0.499, 0.058], [8.443, 7.355, 6.936], [0.434, 0.535, 3.665], [5.46, 7.131, 2.734], [0.314, 2.809, 5.455], [1.176, 2.421, 0.866], [2.362, 7.657, 3.145], [1.016, 3.569, 8.143], [3.494, 4.188, 7.043], [6.501, 9.4, 1.382]], "O": [[4.902, 5.027, 7.653], [2.415, 5.801, 6.731], [0.395, 5.191, 8.725], [8.354, 0.651, 6.945], [2.629, 9.348, 0.748], [0.398, 2.447, 9.409], [5.022, 7.546, 8.615], [7.572, 2.103, 9.532], [6.628, 3.328, 4.601], [8.058, 8.541, 5.617], [5.968, 2.704, 2.308], [8.441, 3.599, 2.574], [7.552, 8.752, 0.146], [7.416, 0.837, 1.899], [3.436, 9.917, 6.131], [3.831, 4.259, 2.228], [9.614, 0.038, 9.277], [9.248, 7.736, 8.422], [3.969, 7.183, 3.704], [1.421, 4.235, 0.984], [0.026, 8.248, 0.705], [9.692, 2.898, 7.14], [2.702, 3.892, 8.712], [1.598, 6.655, 4.398], [4.032, 2.15, 4.146], [8.975, 6.503, 3.864], [0.17, 4.404, 4.744], [9.971, 6.606, 6.306], [2.02, 6.896, 1.603], [1.743, 9.265, 3.188], [6.353, 5.604, 2.853], [4.033, 4.739, 5.075], [1.889, 3.14, 6.511], [4.548, 7.352, 6.29], [7.012, 6.477, 7.12], [9.186, 5.822, 1.238], [3.724, 9.527, 8.779], [3.872, 5.861, 0.105], [6.948, 0.609, 4.65], [9.352, 1.841, 4.306], [5.269, 3.195, 10.055], [4.247, 2.514, 6.909], [4.961, 8.036, 1.266], [0.675, 1.093, 1.896], [9.431, 9.398, 3.326], [6.794, 8.322, 2.908], [2.868, 2.009, 0.502], [5.326, 0.481, 0.63], [6.06, 9.633, 6.959], [1.837, 7.203, 9.136], [1.392, 1.371, 4.922]], "Si": [[9.037, 8.702, 9.719], [7.271, 10.002, 6.022], [0.152, 5.976, 4.799], [5.453, 6.477, 7.428]], "Ta": [[3.689, 3.986, 0.292], [0.724, 5.987, 0.484], [4.994, 3.759, 3.665], [7.617, 2.079, 3.429], [3.198, 1.573, 5.725], [8.946, 1.614, 8.468], [3.601, 7.744, 9.987]]}}, "structure_relaxed_by_dft": {"cubic_cell_side_angstrom": 10.131, "positions_angstrom": {"Al": [[1.038, 9.464, 1.538], [1.108, 6.45, 7.695], [8.12, 5.311, 2.629], [8.292, 8.304, 3.855], [4.521, 8.976, 7.249], [6.339, 1.983, 0.717], [3.371, 6.348, 5.277], [3.664, 0.51, 0.055], [8.429, 7.366, 6.954], [0.417, 0.554, 3.68], [5.469, 7.141, 2.733], [0.316, 2.792, 5.463], [1.19, 2.425, 0.856], [2.359, 7.648, 3.128], [1.026, 3.552, 8.119], [3.511, 4.146, 7.018], [6.495, 9.428, 1.398]], "O": [[4.912, 4.987, 7.641], [2.412, 5.809, 6.729], [0.4, 5.193, 8.737], [8.348, 0.678, 6.96], [2.609, 9.363, 0.715], [0.415, 2.442, 9.403], [4.971, 7.533, 8.579], [7.583, 2.124, 9.547], [6.574, 3.273, 4.606], [8.065, 8.558, 5.642], [6.001, 2.766, 2.286], [8.448, 3.626, 2.642], [7.531, 8.761, 0.163], [7.415, 0.861, 1.903], [3.478, 9.882, 6.119], [3.832, 4.189, 2.168], [9.59, 0.068, 9.32], [9.218, 7.785, 8.436], [3.958, 7.158, 3.692], [1.388, 4.242, 0.977], [0.003, 8.262, 0.718], [9.703, 2.917, 7.144], [2.698, 3.895, 8.69], [1.589, 6.663, 4.394], [4.016, 2.093, 4.093], [8.966, 6.526, 3.89], [0.188, 4.42, 4.783], [9.972, 6.623, 6.331], [2.038, 6.908, 1.564], [1.743, 9.255, 3.172], [6.353, 5.616, 2.87], [4.028, 4.712, 5.071], [1.916, 3.126, 6.479], [4.578, 7.318, 6.258], [7.011, 6.475, 7.143], [9.206, 5.827, 1.269], [3.746, 9.527, 8.785], [3.897, 5.871, 0.068], [6.961, 0.602, 4.66], [9.344, 1.86, 4.312], [5.292, 3.198, 9.999], [4.243, 2.461, 6.877], [4.947, 8.038, 1.264], [0.688, 1.1, 1.898], [9.423, 9.416, 3.319], [6.791, 8.343, 2.921], [2.883, 2.04, 0.469], [5.314, 0.505, 0.645], [6.093, 9.61, 7.01], [1.838, 7.218, 9.125], [1.378, 1.325, 4.968]], "Si": [[9.017, 8.726, 9.747], [7.269, 10.016, 6.048], [0.146, 5.987, 4.816], [5.445, 6.437, 7.418]], "Ta": [[3.73, 3.996, 0.243], [0.725, 5.967, 0.484], [4.957, 3.708, 3.651], [7.602, 2.096, 3.449], [3.208, 1.525, 5.7], [8.943, 1.626, 8.48], [3.592, 7.756, 9.978]]}}, "run_times": ["a learned potential's quench at 7 K/ps in LAMMPS, 4 melts to a run, 4 runs (398 to 403 atoms): 3,680 to 4,020 s each on 4 vCPUs (AMD EPYC).", "a learned potential's quench of 6 small cells in LAMMPS (80 atoms): 277 s on 4 vCPUs (AMD EPYC).", "r²SCAN relaxation, 6 runs (79 to 80 atoms): 19 to 52 s each on 16 vCPUs (AMD EPYC).", "r²SCAN single point, 6 runs (79 to 80 atoms): 6 to 10 s each on 16 vCPUs (AMD EPYC, Intel Xeon).", "HSE06 single point, 6 runs (79 to 80 atoms): 12 to 23 s each on 16 vCPUs (AMD EPYC, Intel Xeon)."]}